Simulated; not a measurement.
{"material": "R-3m CuAlO₂(01-12) on P-3m1 SrZn₂P₂(0001)", "family": "junctions of semiconductors and insulators", "design": {"substrate": "SrZn2P2", "film": "CuAlO2", "fit": 1}, "method": "One abrupt interface between two stoichiometric slabs in vacuum, at 0 K, with the film strained to the substrate. Each crystal was relaxed beforehand in r²SCAN+rVV10 in VASP. The learned potential PET-MAD ranked its faces and endings, and with D3 chose the arrangement, and but for a ferromagnet set the film's thinning and inner displacements and each slab's far face, which DFT holds as they are. r²SCAN+rVV10 in our DFT code (PAW, 480 eV, dipole correction) relaxed up to 6 Å on each side of the interface, and the same atoms of each slab alone, for up to three pairs of endings. The values are those of the pair with the highest work of separation less what its two cuts cost in the potential. Band edges are those of the unstrained bulk crystals in HSE06, plus any spin–orbit shift from r²SCAN in VASP, lined up by the atoms' potentials in each slab's middle, and followed to the interface along any field there.", "check_against_measurements": {"summary": "The valence offsets were compared with published measurements on 103 pairs, whatever face was measured, and the conduction offsets on 40, many of them derived from measured gaps. They were 0.91 and 0.93 eV off (root mean square). Half of the valence offsets were within 0.38 eV, but 19 missed by over 1 eV, and the worst by 3.9 eV. Sorted afterwards, those with a face that is said to be made neutral by a partly filled plane, or with a warning of a field, did no better than predicting no change, and those with a gap of over 6 eV were about 1.2 eV off. The work and the dipole are unchecked. About a fifth of the library was added after this comparison: most of its magnets, ordered alloys and semimetals, every crystal of over 24 atoms, and those with Pr, Nd or a noble gas.", "properties": {"valence offset": {"bar": "missed, with a mean error in a change of 0.92 eV, against a bar of 0.35 and 1.76 for predicting no change", "least_change_taken_as_resolved": "0.95 eV"}, "conduction offset": {"bar": "missed, with a mean error in a change of 0.70 eV, against a bar of 0.35 and 1.42 for predicting no change", "least_change_taken_as_resolved": "0.95 eV"}}}, "known_limit": "Our DFT code often warns that a k-mesh, which is shifted off Γ, lacks the crystal's symmetry. For 107 bulk crystals with that warning, the HSE06 gaps were within 0.1 eV of VASP's. Its effect on the slabs is untested.", "warnings": ["Nothing tests whether the two crystals would react, or whether this interface could be grown. Other faces, endings or oxygen contents can give very different values."], "substrate": {"formula": "SrZn2P2", "space_group": "P-3m1", "lattice_lengths_A": [4.068, 4.068, 7.079], "face": "(0001)", "cells_in_the_ending": 1, "outer_planes_before_relaxing": "Zn, P at 0.7 Å, Sr at 2.6 Å", "hse06_gap_eV": 1.45, "spin_orbit_coupling_included": true, "bare_ionisation_energy_eV": 5.01, "bare_electron_affinity_eV": 3.56}, "film": {"formula": "CuAlO2", "space_group": "R-3m", "lattice_lengths_A": [2.834, 2.834, 16.945], "face": "(01-12)", "cells_in_the_ending": 1, "outer_planes_before_relaxing": "O, CuAl at 0.5 Å, O at 1.0 Å, O at 2.4 Å", "hse06_gap_eV": 3.5, "spin_orbit_coupling_included": true, "bare_ionisation_energy_eV": 5.87, "bare_electron_affinity_eV": 2.37}, "fit": "5 cells of CuAlO₂(01-12) on 6 of SrZn₂P₂(0001), with [4-3-11] along [11-20], in 86.0 Å² and 280 atoms; the film is strained by +4.3% and −1.1% in the plane and −0.8% along its normal", "values": {"valence_offset_eV": -1.37, "conduction_offset_eV": 0.68, "work_of_separation_J_per_m2": 0.64, "shortest_distance_across_A": 2.13, "interface_dipole_eV": -0.51, "alignment": "straddling (type I), with the lower conduction edge in SrZn₂P₂ and the higher valence edge in SrZn₂P₂"}, "standard_errors": {}, "definitions": {"valence_offset_eV": "The film's valence edge less the substrate's.", "conduction_offset_eV": "The film's conduction edge less the substrate's.", "work_of_separation_J_per_m2": "The energy to part the interface into two relaxed slabs, with the film still strained.", "shortest_distance_across_A": "The shortest distance between an atom of the substrate and one of the film.", "interface_dipole_eV": "How far joining raises the film's levels against the substrate's, from where a common vacuum level puts them."}, "search": ["the learned potential PET-MAD, with D3's dispersion, relaxed 32 placings, and has a work of separation of 0.60 J/m² for this one", "SrZn₂P₂ ends, before relaxing and in one cell of its face, in Zn, P at 0.7 Å, Sr at 2.6 Å", "CuAlO₂ ends, before relaxing and in one cell of its face, in O, CuAl at 0.5 Å, O at 1.0 Å, O at 2.4 Å"], "other_endings": [], "bonding": "shortest distance across 2.13 Å (O–Zn, the film's atom first); contacts within 1.17 times their covalent radii and 0.7 Å of both atoms' shortest: O–Zn 2.3 per nm² at 2.13 Å, Cu–Zn 1.2 per nm² at 2.74 Å", "structure": {"cell_A": [[-8.136, 0.0, 0.0], [2.034, -10.569, 0.0], [0.0, 0.0, 60.48]], "symbols": "Zn P Sr P Zn Zn P Sr P Zn Zn P Sr P Zn Zn P Sr P Zn Zn P Sr P Zn Zn P Sr P Zn Zn P Sr P Zn Zn P Sr P Zn Zn P Sr P Zn Zn P Sr P Zn Zn P Sr P Zn Zn P Sr P Zn Zn P Sr P Zn Zn P Sr P Zn Zn P Sr P Zn Zn P Sr P Zn Zn P Sr P Zn Zn P Sr P Zn Zn P Sr P Zn Zn P Sr P Zn Zn P Sr P Zn Zn P Sr P Zn Zn P Sr P Zn Zn P Sr P Zn O Cu Al O O Cu Al O O Cu Al O O Cu Al O O Cu Al O O Cu Al O O Cu Al O O Cu Al O O Cu Al O O Cu Al O O Cu Al O O Cu Al O O Cu Al O O Cu Al O O Cu Al O O Cu Al O O Cu Al O O Cu Al O O Cu Al O O Cu Al O O Cu Al O O Cu Al O O Cu Al O O Cu Al O O Cu Al O O Cu Al O O Cu Al O O Cu Al O O Cu Al O O Cu Al O O Cu Al O O Cu Al O O Cu Al O O Cu Al O O Cu Al O O Cu Al O O Cu Al O O Cu Al O O Cu Al O O Cu Al O", "substrate_atoms": 120, "positions_from_the_learned_potential_A": [[-2.04, -5.87, 7.4], [-4.07, -4.7, 7.74], [-4.07, -7.04, 9.81], [-2.03, -5.87, 11.74], [-4.07, -4.7, 12.41], [-2.03, -5.87, 14.25], [-4.07, -4.7, 14.92], [-4.07, -7.05, 16.87], [-2.03, -5.87, 18.82], [-4.07, -4.7, 19.49], [-2.03, -5.87, 21.33], [-4.07, -4.7, 22.0], [-4.07, -7.05, 23.95], [-2.03, -5.87, 25.9], [-4.07, -4.7, 26.57], [-2.03, -5.87, 28.41], [-4.06, -4.69, 29.07], [-4.07, -7.04, 30.98], [-2.04, -5.87, 33.12], [-4.08, -4.71, 33.35], [-4.07, -2.35, 7.4], [-6.11, -1.17, 7.74], [-6.1, -3.52, 9.81], [-4.07, -2.35, 11.74], [-6.1, -1.17, 12.41], [-4.07, -2.35, 14.25], [-6.1, -1.17, 14.92], [-6.1, -3.52, 16.87], [-4.07, -2.35, 18.82], [-6.1, -1.17, 19.49], [-4.07, -2.35, 21.33], [-6.1, -1.17, 22.0], [-6.1, -3.52, 23.95], [-4.07, -2.35, 25.9], [-6.1, -1.17, 26.57], [-4.07, -2.35, 28.41], [-6.1, -1.17, 29.07], [-6.12, -3.51, 30.99], [-4.1, -2.38, 33.01], [-6.07, -1.12, 33.45], [-6.1, -5.87, 7.4], [-0.0, -4.7, 7.74], [-0.0, -7.04, 9.81], [-6.1, -5.87, 11.74], [0.0, -4.7, 12.41], [-6.1, -5.87, 14.25], [0.0, -4.7, 14.92], [0.0, -7.05, 16.87], [-6.1, -5.87, 18.82], [0.0, -4.7, 19.49], [-6.1, -5.87, 21.33], [0.0, -4.7, 22.0], [0.0, -7.05, 23.95], [-6.1, -5.87, 25.9], [0.0, -4.7, 26.57], [-6.1, -5.87, 28.41], [-0.01, -4.7, 29.07], [-0.01, -7.04, 31.05], [-6.1, -5.85, 32.88], [0.03, -4.64, 33.61], [-0.0, -2.35, 7.4], [-2.04, -1.17, 7.74], [-2.04, -3.52, 9.81], [-0.0, -2.35, 11.74], [-2.03, -1.17, 12.41], [0.0, -2.35, 14.25], [-2.03, -1.17, 14.92], [-2.03, -3.52, 16.87], [0.0, -2.35, 18.82], [-2.03, -1.17, 19.49], [0.0, -2.35, 21.33], [-2.03, -1.17, 22.0], [-2.03, -3.52, 23.95], [0.0, -2.35, 25.9], [-2.03, -1.17, 26.57], [0.0, -2.35, 28.41], [-2.03, -1.18, 29.07], [-2.01, -3.52, 31.05], [0.05, -2.3, 33.02], [-2.05, -1.3, 33.57], [-0.0, -9.39, 7.4], [-2.04, -8.22, 7.74], [-2.04, -10.57, 9.81], [-0.0, -9.39, 11.74], [-2.03, -8.22, 12.41], [0.0, -9.39, 14.25], [-2.03, -8.22, 14.92], [-4.07, -0.0, 16.87], [0.0, -9.39, 18.82], [-2.03, -8.22, 19.49], [0.0, -9.39, 21.33], [-2.03, -8.22, 22.0], [-4.07, -0.0, 23.95], [0.0, -9.39, 25.9], [-2.03, -8.22, 26.57], [0.0, -9.39, 28.41], [-2.03, -8.23, 29.08], [-4.04, -0.03, 31.02], [0.01, -9.43, 33.21], [-2.05, -8.24, 33.33], [-4.07, -9.39, 7.4], [-6.11, -8.22, 7.74], [2.03, -10.57, 9.81], [-4.07, -9.39, 11.74], [-6.1, -8.22, 12.41], [-4.07, -9.39, 14.25], [-6.1, -8.22, 14.92], [0.0, 0.0, 16.87], [-4.07, -9.39, 18.82], [-6.1, -8.22, 19.49], [-4.07, -9.39, 21.33], [-6.1, -8.22, 22.0], [0.0, 0.0, 23.95], [-4.07, -9.39, 25.9], [-6.1, -8.22, 26.57], [-4.07, -9.39, 28.41], [-6.11, -8.22, 29.07], [2.01, -10.56, 31.02], [-4.07, -9.4, 32.87], [-6.08, -8.2, 33.44], [-6.07, -4.16, 53.08], [-4.84, -2.87, 52.59], [0.37, -3.77, 52.53], [0.47, -5.76, 52.18], [0.55, -3.62, 50.71], [-6.36, -2.31, 50.23], [0.74, -5.49, 50.27], [-1.09, -5.23, 49.77], [-7.07, -5.18, 48.43], [-5.85, -3.87, 47.93], [-0.77, -4.92, 47.93], [-4.63, -2.56, 47.41], [-0.43, -4.6, 46.11], [-7.34, -3.3, 45.59], [-4.29, -2.24, 45.59], [-6.12, -2.0, 45.07], [0.12, -6.15, 43.77], [-6.8, -4.85, 43.25], [-5.78, -1.68, 43.25], [-5.57, -3.55, 42.73], [-5.44, -1.35, 41.43], [-0.15, -4.28, 40.91], [-5.24, -3.22, 40.91], [-7.07, -2.97, 40.38], [-4.92, -2.91, 39.05], [0.37, -5.84, 38.61], [-6.76, -2.66, 38.54], [-6.56, -4.51, 38.13], [-6.47, -2.43, 36.61], [-5.25, -1.09, 36.16], [-6.34, -4.39, 36.32], [0.09, -4.07, 35.68], [0.03, -2.05, 53.08], [-6.88, -0.75, 52.59], [-1.66, -1.65, 52.53], [-1.56, -3.64, 52.18], [-1.48, -1.51, 50.71], [-0.26, -0.2, 50.23], [-1.3, -3.38, 50.27], [-3.12, -3.12, 49.77], [-0.97, -3.07, 48.43], [0.25, -1.75, 47.93], [-2.8, -2.81, 47.93], [-6.66, -0.45, 47.41], [-2.46, -2.48, 46.11], [-1.24, -1.19, 45.59], [-6.32, -0.13, 45.59], [-6.12, -10.45, 45.07], [-1.92, -4.03, 43.77], [-0.69, -2.73, 43.25], [-5.78, -10.13, 43.25], [-7.61, -1.43, 42.73], [-5.44, -9.81, 41.43], [-2.18, -2.17, 40.91], [-7.27, -1.11, 40.91], [-0.96, -0.86, 40.38], [-6.96, -0.82, 39.04], [-1.66, -3.72, 38.54], [-0.64, -0.56, 38.53], [-0.45, -2.42, 38.01], [-0.37, -0.27, 36.62], [-5.25, -9.52, 36.16], [-0.22, -2.22, 36.16], [-1.99, -1.81, 35.65], [-4.03, -6.28, 53.08], [-2.81, -4.98, 52.59], [-5.73, -5.88, 52.53], [-5.63, -7.87, 52.18], [-5.55, -5.74, 50.71], [-4.33, -4.43, 50.23], [-5.36, -7.61, 50.27], [0.95, -7.34, 49.77], [-5.04, -7.29, 48.43], [-3.82, -5.98, 47.93], [1.27, -7.04, 47.93], [-2.6, -4.68, 47.41], [-6.53, -6.71, 46.11], [-5.31, -5.41, 45.59], [-2.26, -4.36, 45.59], [-4.08, -4.11, 45.07], [-5.99, -8.26, 43.77], [-4.76, -6.96, 43.25], [-3.75, -3.79, 43.25], [-3.54, -5.66, 42.73], [-3.41, -3.47, 41.43], [-6.25, -6.4, 40.91], [-3.2, -5.34, 40.91], [-5.03, -5.07, 40.4], [-2.87, -5.02, 39.07], [-5.74, -7.95, 38.62], [-4.7, -4.76, 38.58], [-4.52, -6.63, 38.17], [-4.42, -4.51, 36.65], [-3.23, -3.15, 36.13], [-4.32, -6.48, 36.36], [-6.04, -6.14, 35.9], [-2.0, -8.39, 53.08], [-0.77, -7.09, 52.59], [-3.7, -7.99, 52.53], [-3.6, -9.99, 52.18], [-3.52, -7.85, 50.71], [-2.3, -6.54, 50.23], [-3.33, -9.72, 50.27], [-5.16, -9.46, 49.77], [-3.0, -9.41, 48.43], [-1.78, -8.09, 47.93], [-4.84, -9.15, 47.93], [-0.56, -6.79, 47.41], [-4.5, -8.83, 46.11], [-3.27, -7.53, 45.59], [-0.22, -6.47, 45.59], [-2.05, -6.23, 45.07], [-3.95, -10.37, 43.77], [-2.73, -9.08, 43.25], [-1.71, -5.9, 43.25], [-1.51, -7.77, 42.73], [-1.37, -5.58, 41.43], [-4.22, -8.51, 40.91], [-1.17, -7.45, 40.91], [-3.0, -7.19, 40.41], [-0.84, -7.15, 39.08], [-3.71, -10.08, 38.63], [-2.67, -6.88, 38.59], [-2.5, -8.76, 38.17], [-2.41, -6.64, 36.72], [-1.17, -5.35, 36.2], [-2.33, -8.6, 36.37], [-4.02, -8.19, 35.81], [0.03, -10.51, 53.08], [1.26, -9.21, 52.59], [-1.66, -10.11, 52.53], [-3.6, -1.53, 52.18], [-1.48, -9.96, 50.71], [-0.26, -8.65, 50.23], [-3.33, -1.27, 50.27], [-5.16, -1.0, 49.77], [-3.0, -0.95, 48.43], [0.25, -10.21, 47.93], [-4.84, -0.69, 47.93], [1.47, -8.91, 47.41], [-4.5, -0.37, 46.11], [-1.24, -9.64, 45.59], [-6.32, -8.58, 45.59], [-0.02, -8.34, 45.07], [-3.95, -1.92, 43.77], [-2.73, -0.62, 43.25], [0.32, -8.02, 43.25], [0.53, -9.89, 42.73], [0.66, -7.69, 41.43], [-4.22, -0.05, 40.91], [0.87, -9.57, 40.91], [-0.96, -9.32, 40.4], [1.19, -9.27, 39.06], [-3.69, -1.62, 38.57], [-0.64, -9.01, 38.58], [-2.48, -0.31, 38.08], [-0.4, -8.72, 36.7], [0.86, -7.43, 36.27], [-2.29, -0.04, 36.25], [-2.02, -10.31, 35.81]], "relaxed_positions_A": [[-2.04, -5.87, 7.4], [-4.07, -4.7, 7.74], [-4.07, -7.04, 9.81], [-2.03, -5.87, 11.74], [-4.07, -4.7, 12.41], [-2.03, -5.87, 14.25], [-4.07, -4.7, 14.92], [-4.07, -7.05, 16.87], [-2.03, -5.87, 18.82], [-4.07, -4.7, 19.49], [-2.03, -5.87, 21.33], [-4.07, -4.7, 22.0], [-4.07, -7.05, 23.95], [-2.03, -5.87, 25.9], [-4.07, -4.7, 26.57], [-2.03, -5.87, 28.41], [-4.06, -4.69, 29.07], [-4.08, -7.04, 30.99], [-2.03, -5.87, 33.17], [-4.08, -4.7, 33.39], [-4.07, -2.35, 7.4], [-6.11, -1.17, 7.74], [-6.1, -3.52, 9.81], [-4.07, -2.35, 11.74], [-6.1, -1.17, 12.41], [-4.07, -2.35, 14.25], [-6.1, -1.17, 14.92], [-6.1, -3.52, 16.87], [-4.07, -2.35, 18.82], [-6.1, -1.17, 19.49], [-4.07, -2.35, 21.33], [-6.1, -1.17, 22.0], [-6.1, -3.52, 23.95], [-4.07, -2.35, 25.9], [-6.1, -1.17, 26.57], [-4.07, -2.35, 28.41], [-6.1, -1.17, 29.07], [-6.12, -3.51, 31.01], [-4.09, -2.38, 33.03], [-6.04, -1.11, 33.51], [-6.1, -5.87, 7.4], [-0.0, -4.7, 7.74], [-0.0, -7.04, 9.81], [-6.1, -5.87, 11.74], [0.0, -4.7, 12.41], [-6.1, -5.87, 14.25], [0.0, -4.7, 14.92], [0.0, -7.05, 16.87], [-6.1, -5.87, 18.82], [0.0, -4.7, 19.49], [-6.1, -5.87, 21.33], [0.0, -4.7, 22.0], [0.0, -7.05, 23.95], [-6.1, -5.87, 25.9], [0.0, -4.7, 26.57], [-6.1, -5.87, 28.41], [-0.0, -4.7, 29.08], [0.01, -7.03, 31.06], [-6.1, -5.84, 32.93], [0.03, -4.64, 33.63], [-0.0, -2.35, 7.4], [-2.04, -1.17, 7.74], [-2.04, -3.52, 9.81], [-0.0, -2.35, 11.74], [-2.03, -1.17, 12.41], [0.0, -2.35, 14.25], [-2.03, -1.17, 14.92], [-2.03, -3.52, 16.87], [0.0, -2.35, 18.82], [-2.03, -1.17, 19.49], [0.0, -2.35, 21.33], [-2.03, -1.17, 22.0], [-2.03, -3.52, 23.95], [0.0, -2.35, 25.9], [-2.03, -1.17, 26.57], [0.0, -2.35, 28.41], [-2.03, -1.18, 29.08], [-2.0, -3.52, 31.06], [0.06, -2.28, 33.09], [-2.06, -1.29, 33.59], [-0.0, -9.39, 7.4], [-2.04, -8.22, 7.74], [-2.04, -10.57, 9.81], [-0.0, -9.39, 11.74], [-2.03, -8.22, 12.41], [0.0, -9.39, 14.25], [-2.03, -8.22, 14.92], [-4.07, 0.0, 16.87], [0.0, -9.39, 18.82], [-2.03, -8.22, 19.49], [0.0, -9.39, 21.33], [-2.03, -8.22, 22.0], [-4.07, 0.0, 23.95], [0.0, -9.39, 25.9], [-2.03, -8.22, 26.57], [0.0, -9.39, 28.41], [-2.03, -8.23, 29.08], [-4.05, -0.03, 31.02], [0.02, -9.42, 33.25], [-2.06, -8.24, 33.36], [-4.07, -9.39, 7.4], [-6.11, -8.22, 7.74], [2.03, -10.57, 9.81], [-4.07, -9.39, 11.74], [-6.1, -8.22, 12.41], [-4.07, -9.39, 14.25], [-6.1, -8.22, 14.92], [0.0, 0.0, 16.87], [-4.07, -9.39, 18.82], [-6.1, -8.22, 19.49], [-4.07, -9.39, 21.33], [-6.1, -8.22, 22.0], [0.0, 0.0, 23.95], [-4.07, -9.39, 25.9], [-6.1, -8.22, 26.57], [-4.07, -9.39, 28.41], [-6.11, -8.22, 29.07], [2.02, -10.56, 31.03], [-4.07, -9.39, 32.91], [-6.07, -8.19, 33.52], [-6.08, -4.18, 53.06], [-4.85, -2.88, 52.57], [0.36, -3.78, 52.51], [0.46, -5.77, 52.16], [0.54, -3.63, 50.69], [-6.37, -2.32, 50.21], [0.73, -5.5, 50.25], [-1.1, -5.24, 49.75], [-7.08, -5.19, 48.41], [-5.86, -3.88, 47.91], [-0.78, -4.93, 47.91], [-4.64, -2.58, 47.39], [-0.44, -4.61, 46.08], [-7.35, -3.31, 45.57], [-4.3, -2.25, 45.57], [-6.13, -2.01, 45.05], [0.11, -6.16, 43.75], [-6.81, -4.86, 43.23], [-5.79, -1.69, 43.23], [-5.58, -3.56, 42.71], [-5.45, -1.36, 41.41], [-0.16, -4.29, 40.89], [-5.25, -3.24, 40.89], [-7.08, -2.97, 40.37], [-4.92, -2.92, 39.04], [0.36, -5.84, 38.59], [-6.77, -2.66, 38.52], [-6.56, -4.52, 38.11], [-6.47, -2.43, 36.59], [-5.26, -1.08, 36.14], [-6.34, -4.39, 36.31], [0.08, -4.07, 35.69], [0.02, -2.06, 53.06], [-6.89, -0.76, 52.57], [-1.67, -1.66, 52.51], [-1.57, -3.66, 52.16], [-1.49, -1.52, 50.69], [-0.27, -0.21, 50.21], [-1.31, -3.39, 50.25], [-3.13, -3.13, 49.75], [-0.98, -3.08, 48.41], [0.24, -1.76, 47.91], [-2.81, -2.82, 47.91], [-6.67, -0.46, 47.39], [-2.47, -2.5, 46.08], [-1.25, -1.2, 45.57], [-6.34, -0.14, 45.57], [-6.13, -10.47, 45.05], [-1.93, -4.04, 43.75], [-0.7, -2.75, 43.23], [-5.79, -10.14, 43.23], [-7.62, -1.44, 42.71], [-5.45, -9.82, 41.41], [-2.19, -2.18, 40.89], [-7.28, -1.12, 40.89], [-0.97, -0.87, 40.36], [-6.97, -0.83, 39.02], [-1.67, -3.73, 38.52], [-0.65, -0.56, 38.5], [-0.46, -2.42, 37.99], [-0.38, -0.26, 36.6], [-5.26, -9.5, 36.15], [-0.22, -2.22, 36.13], [-2.0, -1.81, 35.65], [-4.05, -6.29, 53.06], [-2.82, -4.99, 52.57], [-5.74, -5.89, 52.51], [-5.64, -7.88, 52.16], [-5.56, -5.75, 50.69], [-4.34, -4.44, 50.21], [-5.38, -7.62, 50.25], [0.94, -7.36, 49.75], [-5.05, -7.3, 48.41], [-3.83, -5.99, 47.91], [1.26, -7.05, 47.91], [-2.61, -4.69, 47.39], [-6.54, -6.72, 46.08], [-5.32, -5.43, 45.57], [-2.27, -4.37, 45.57], [-4.1, -4.12, 45.05], [-6.0, -8.27, 43.75], [-4.77, -6.97, 43.23], [-3.76, -3.8, 43.23], [-3.55, -5.67, 42.71], [-3.42, -3.48, 41.41], [-6.26, -6.41, 40.89], [-3.21, -5.35, 40.89], [-5.04, -5.08, 40.39], [-2.88, -5.02, 39.06], [-5.75, -7.95, 38.61], [-4.71, -4.77, 38.56], [-4.52, -6.63, 38.16], [-4.43, -4.51, 36.64], [-3.23, -3.15, 36.14], [-4.32, -6.48, 36.35], [-6.04, -6.14, 35.9], [-2.01, -8.4, 53.06], [-0.78, -7.11, 52.57], [-3.71, -8.01, 52.51], [-3.61, -10.0, 52.16], [-3.53, -7.86, 50.69], [-2.31, -6.55, 50.21], [-3.34, -9.73, 50.25], [-5.17, -9.47, 49.75], [-3.02, -9.42, 48.41], [-1.79, -8.11, 47.91], [-4.85, -9.16, 47.91], [-0.57, -6.8, 47.39], [-4.51, -8.84, 46.08], [-3.28, -7.54, 45.57], [-0.23, -6.48, 45.57], [-2.06, -6.24, 45.05], [-3.96, -10.39, 43.75], [-2.74, -9.09, 43.23], [-1.72, -5.92, 43.23], [-1.52, -7.79, 42.71], [-1.38, -5.59, 41.41], [-4.23, -8.52, 40.89], [-1.18, -7.46, 40.89], [-3.01, -7.2, 40.4], [-0.85, -7.16, 39.06], [-3.72, -10.08, 38.61], [-2.68, -6.89, 38.58], [-2.51, -8.77, 38.16], [-2.41, -6.64, 36.72], [-1.17, -5.34, 36.24], [-2.33, -8.6, 36.36], [-4.01, -8.18, 35.81], [0.02, -10.52, 53.06], [1.25, -9.22, 52.57], [-1.67, -10.12, 52.51], [-3.61, -1.54, 52.16], [-1.49, -9.98, 50.69], [-0.27, -8.67, 50.21], [-3.34, -1.28, 50.25], [-5.17, -1.01, 49.75], [-3.02, -0.96, 48.41], [0.24, -10.22, 47.91], [-4.85, -0.71, 47.91], [1.46, -8.92, 47.39], [-4.51, -0.38, 46.08], [-1.25, -9.65, 45.57], [-6.34, -8.6, 45.57], [-0.03, -8.35, 45.05], [-3.96, -1.93, 43.75], [-2.74, -0.63, 43.23], [0.31, -8.03, 43.23], [0.52, -9.9, 42.71], [0.65, -7.71, 41.41], [-4.23, -0.07, 40.89], [0.86, -9.58, 40.89], [-0.97, -9.33, 40.39], [1.18, -9.28, 39.04], [-3.69, -1.62, 38.56], [-0.65, -9.02, 38.56], [-2.49, -0.31, 38.07], [-0.41, -8.72, 36.69], [0.86, -7.44, 36.26], [-2.3, -0.04, 36.24], [-2.02, -10.31, 35.8]], "largest_force_eV_per_A": 0.06}, "run_times": ["structure search with the learned potential PET-MAD and D3 (280 atoms): 707 s on 16 vCPUs (AMD EPYC).", "r²SCAN+rVV10 potentials and edges of a bulk crystal in our DFT code, 2 runs (4 to 5 atoms): 5 s each on 16 vCPUs (AMD EPYC).", "HSE06 band edges of a bulk crystal in our DFT code, 2 runs (4 to 5 atoms): 6 to 10 s each on 16 vCPUs (AMD EPYC, Intel Xeon).", "r²SCAN+rVV10 relaxation of a slab in our DFT code, 3 runs (120 to 280 atoms): 51 to 835 s each on 16 vCPUs (AMD EPYC, Intel Xeon).", "r²SCAN+rVV10 single point of a slab in our DFT code (280 atoms): 283 s on 60 vCPUs (AMD EPYC).", "r²SCAN+rVV10 single point of a slab in our DFT code, 2 runs (120 to 160 atoms): 102 to 145 s each on 16 vCPUs (Intel Xeon)."]}